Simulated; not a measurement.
{"formula": "Mg2PtIn8", "space_group": "P4/mmm", "property": "plasma frequency and Fermi velocity", "method": {"name": "r²SCAN", "program": "The DFT code and BoltzTraP2 26.3.1", "known_error": "In our tests on 28 metals, its plasma frequencies missed the measured ones by 13% in the median and were mostly too high, most of all in the magnets Fe and FeSn, at 1.7 and 2.6 times the measured."}, "notes": ["BoltzTraP2 interpolated the bands from 1320 irreducible k-points. The sums over the Fermi surface are at 300 K, without spin–orbit coupling. The plasma frequency is Drude's, unscreened. All electrons are taken to have one mean free path λ, which isn't calculated. Correlations that make electrons heavier are left out."], "values": {"plasma_frequency_eV": 6.53, "rms_fermi_velocity_1e5_m_per_s": 10.4, "resistivity_times_mean_free_path_1e-16_ohm_m2": 12.7, "lowest_plasma_frequency_eV": 5.6, "highest_plasma_frequency_eV": 6.95, "resistivity_times_mean_free_path_along_best_axis_1e-16_ohm_m2": 11.6, "resistivity_times_mean_free_path_along_worst_axis_1e-16_ohm_m2": 16.0}, "structure": {"cell": {"a": 4.584, "c": 12.316}, "sites": [["Mg", "2g", 0, 0, 0.3175], ["Pt", "1a", 0, 0, 0], ["In", "2e", 0, 0.5, 0.5], ["In", "2h", 0.5, 0.5, 0.3068], ["In", "4i", 0, 0.5, 0.1292]], "relaxed_in": "r²SCAN", "starting_structure": "a guess, made by putting other elements into a known structure and scaling its cell"}, "ground_state": {"method": "r²SCAN", "program": "dft", "energy_above_hull_meV_per_atom": 70, "magnetic_order": "none"}, "notes_on_the_results": {"notes": ["The plasma frequency is 6.95 eV in the ab plane and 5.60 along c, with a root mean square of 6.53. On their own k-mesh, these sums have 0.36 states per eV and atom at the Fermi level.", "The resistivity times λ is 11.6 × 10⁻¹⁶ Ω m² in the ab plane and 16.0 along c, with a harmonic mean of 12.7."]}, "run_times": {"this_property": ["r²SCAN single point with band energies (11 atoms, 196 k-points, bands at 40 k-points): 16 s on 4 vCPUs (AMD EPYC).", "r²SCAN single point with band energies, 8 runs (11 atoms, 196 k-points): from 10 s (bands at 92 k-points) to 35 s (bands at 1,320 k-points) on 16 vCPUs (AMD EPYC), summing to 2.4 min.", "BoltzTraP2, band interpolation and Boltzmann transport, 5 runs (11 atoms): from 11 s (8 bands, 40 irreducible k-points) to 27 s (8 bands, 1,320 irreducible k-points) on 4 vCPUs (AMD EPYC), summing to 86 s.", "Together these used 46 vCPU-minutes."]}}